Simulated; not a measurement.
{"series": "Ga at the Σ5 (310)[001] symmetric tilt boundary of fcc metals", "what_changes": "the host", "about": "These values are gathered from the members' own records, and the series may have further members that aren't given here. A pair of members is compared in the methods that have both. The methods disagree on it if two put it in opposite orders, each by more than any stated margin, and it's otherwise too close to tell if one is within that margin. Signs are counted likewise. A percentage is null where the mean size is within the margin. Agreement between methods doesn't show that they're right.", "quantities": [{"quantity": "segregation energy, in eV: the guest's lowest form at the boundary less its lowest in the bulk, so negative where it's bound", "methods_and_checks": ["r²SCAN relaxations, from a learned potential's search, with the other methods as single points on those structures, scaled to their own lattices. They're at 0 K, with one guest in a small periodic cell. In our tests on 14 cases in metals, twice the area moved the lowest segregation energy by 0.04 eV on average (6% of the mean size, and at most 0.20 eV), and the change in the work of separation by 0.05 eV on average (5% of the mean size, and at most 0.39 eV). Harder searches on other potentials found a form over 0.05 eV lower, in the bulk or at the boundary, in none of 40 random cases, and on the faces in 1 of 40. This sort missed its lab check, of segregation energies in metals. Differences between guests' enthalpies in one metal were off by 0.43 eV, or 139% of their measured size. The median of three of our higher-energy boundaries stood for a polycrystal. Ours is the lowest site's energy at 0 K, while a measurement is made hot, and averages over many sites."], "members": [{"member": "Al", "r²SCAN": -0.26, "PBEsol": -0.18, "RPBE": -0.17}, {"member": "Cu", "r²SCAN": -0.19, "PBEsol": -0.21, "RPBE": -0.17}, {"member": "Ag", "r²SCAN": -0.27, "PBEsol": -0.32, "RPBE": -0.22}], "agreement": {"margin": 0.05, "all methods": {"on_each_member's_sign": {"agree": 3, "disagree": 0}, "on_each_pair's_order": {"agree": 0, "disagree": 0, "too_close_to_tell": 3}}, "PBEsol against r²SCAN": {"on_each_member's_sign": {"agree": 3, "disagree": 0}, "on_each_pair's_order": {"agree": 1, "disagree": 0, "too_close_to_tell": 2}, "mean_difference": 0.00333, "mean_absolute_difference_as_percent_of_the_mean_size": 20.8, "mean_absolute_difference_in_changes_between_members_as_percent_of_their_mean_size": 162.5}, "RPBE against r²SCAN": {"on_each_member's_sign": {"agree": 3, "disagree": 0}, "on_each_pair's_order": {"agree": 0, "disagree": 0, "too_close_to_tell": 3}, "mean_difference": 0.0533, "mean_absolute_difference_as_percent_of_the_mean_size": 22.2, "mean_absolute_difference_in_changes_between_members_as_percent_of_their_mean_size": 87.5}}}, {"quantity": "change in the ideal work of separation, in eV for each guest, when the boundary is parted into two free faces, with the guest in its lowest form on or just under either face", "methods_and_checks": ["r²SCAN relaxations, from a learned potential's search, with the other methods as single points on those structures, scaled to their own lattices. They're at 0 K, with one guest in a small periodic cell. In our tests on 14 cases in metals, twice the area moved the lowest segregation energy by 0.04 eV on average (6% of the mean size, and at most 0.20 eV), and the change in the work of separation by 0.05 eV on average (5% of the mean size, and at most 0.39 eV). Harder searches on other potentials found a form over 0.05 eV lower, in the bulk or at the boundary, in none of 40 random cases, and on the faces in 1 of 40. This sort passed its lab check, of the sign of a guest's effect on cohesion in metals. Most of those measurements are loose, and the size of the change is unchecked."], "members": [{"member": "Al", "r²SCAN": -0.31, "PBEsol": -0.29, "RPBE": -0.39}, {"member": "Cu", "r²SCAN": -0.3, "PBEsol": -0.28, "RPBE": -0.2}, {"member": "Ag", "r²SCAN": 0.0, "PBEsol": 0.07, "RPBE": 0.1}], "agreement": {"margin": 0.05, "all methods": {"on_each_member's_sign": {"agree": 2, "disagree": 0, "too_close_to_tell": 1}, "on_each_pair's_order": {"agree": 2, "disagree": 0, "too_close_to_tell": 1}}, "PBEsol against r²SCAN": {"on_each_member's_sign": {"agree": 2, "disagree": 0, "too_close_to_tell": 1}, "on_each_pair's_order": {"agree": 2, "disagree": 0, "too_close_to_tell": 1}, "mean_difference": 0.0367, "mean_absolute_difference_as_percent_of_the_mean_size": 18.0, "mean_absolute_difference_in_changes_between_members_as_percent_of_their_mean_size": 16.1}, "RPBE against r²SCAN": {"on_each_member's_sign": {"agree": 2, "disagree": 0, "too_close_to_tell": 1}, "on_each_pair's_order": {"agree": 2, "disagree": 0, "too_close_to_tell": 1}, "mean_difference": 0.04, "mean_absolute_difference_as_percent_of_the_mean_size": 45.9, "mean_absolute_difference_in_changes_between_members_as_percent_of_their_mean_size": 58.1}}}]}